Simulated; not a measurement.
{"reaction": "Si(CH3)2(N(CH3)2)2 + SiH(OSiH3)3 → Si(CH3)2(N(CH3)2)(Si(OSiH3)3) + HN(CH3)2", "site": "SiH(OSiH3)3 stands for a hydride. The surface is silica.", "what": "Exchange. It breaks Si–N and H–Si, and makes Si–Si and H–N.", "about": "In area-selective deposition, unwanted growth often starts at a few sites or flaws of the surface that should stay bare. This is one first reaction at such a site, of a precursor, a fragment of one, an inhibitor, a co-reactant or a by-product. The second reactant is a small molecule that stands for one site of a surface, and its other groups only cap the bonds that would go on into the solid. It's free in the gas, so it lacks the solid's stiffness, crowding and neighbouring sites, and a cap that bends round and binds can set a value or a trend. Each molecule is taken as a monomer, though some dimerise, as many of Al's do. The entropies and rates are those of two free molecules, so they don't give a chance of sticking to a surface. The reaction was listed by rule, so the same pair may react faster in another way, and its molecules may never have been made. A complex may be held by a cap, and needn't be the lowest. Formulas show which atoms were joined at the start, and no multiple bonds.", "method": {"program": "PySCF 2.15.1, in Gaussian basis sets with density fitting. Elements beyond Kr have scalar-relativistic core potentials, and lighter ones no relativity.", "search": "The learned potential OrbMol-v2 searched each molecule's shapes, conformers and spins. It sought the path from random guesses with the bonds half made, and by drawing the free molecules together, and followed each saddle down on both sides. Isomers of one complex are taken to interconvert freely.", "structures": "The lowest few forms of each molecule and the lowest path's saddles were relaxed in ωB97X-D3(BJ), in def2-TZVP with def2-SVP on C and H. So were that path's intermediates, and the reactants' complex and the deepest one where the potential binds them by over 34 kJ/mol, in one whole spin. That functional also gave the harmonic vibrations (by finite differences), the dipoles, the Mayer bond orders and the Hirshfeld charges, whose free atoms are spherical, spin-restricted Hartree–Fock ones.", "energies": "Single points on those structures in def2-TZVPD, with no counterpoise correction. ωB97M-V is the main method, and each molecule has the spin that is lowest in it. Open shells are unrestricted, and so is a singlet saddle, pair's complex or molecule with a partly filled d shell, where ωB97X-D3(BJ) finds that lower. Those states were tested for stability only in that functional, from which the others start. The d⁰ molecules of Cr, Ru and Os were tested too, unless a doubt says otherwise, but are taken as open shells only where all four functionals prefer that by 8 kJ/mol or more, since exact exchange favours it. Other singlet molecules are restricted and untested. r²SCAN has no exact exchange, and usually puts barriers too low. Spin–orbit coupling is left out, but for the levels of free O, OH and halogen atoms, which are from separate first-order PBE0 runs in our DFT code.", "thermal_terms": "Ideal gases at 1 bar, of rigid rotors with unscaled harmonic vibrations, each in one conformer. The entropy of modes under about 100 cm⁻¹ is damped by Grimme's formula. All the methods share these terms.", "rates": "Transition-state theory from the free reactants over each saddle, with Eckart's tunnelling. That is in series with their meeting, as hard spheres 5 Å across, and with the products' parting, by detailed balance with such a meeting (or for a single product, with its falling apart at kT/h). They're forward rates, in the limit of high pressure, with any complex in a steady state. An error of 10 kJ/mol changes one eightfold at 300 °C. The shared entropies' error can be tenfold too, and isn't in the spread."}, "known_errors": ["Against measurements on small molecules, ωB97M-V missed three of our five marks. Its reaction enthalpies are off by 7 kJ/mol on average (8%) in 27 cases with no transition metal, which passed, and by 20 (24%) in 14 with one, which missed. Its 16 rates of abstraction are off threefold on average, which passed. Its 12 other rates are off twentyfold, and their changes between like cases by 106%, which missed. The worst are its only two of transition metals: Ti(NMe2)4 with NH3 is ten million times too slow, for no known reason, and Fe(CO)4 with H2, which changes spin, 20,000 times too fast. Its 20 activation energies are off by 7 kJ/mol (42%), which missed. In that order CCSD(T), which lacks that Ti case, is off by 6%, 16%, elevenfold, eightfold and 21%. Four more cases have no calculated rate. Nearly all the rates are of silanes and germanes, and none is of Mo, W, Ru, Rh or Ir, nor of an exchange between centres, a silylation, an addition to an oxo or a transfer of O.", "In 47 random cases with a rate, most of them small, a separate search from other random starts gave one over ten times higher in 1 (2%), by 300,000 times, and over ten times lower in 2.", "DFT refines only the potential's lowest saddle for a stage, unless that fails. ", "No site's model was checked against a measurement on a surface. So a small difference between two sites may be chance."], "molecules": {"Si(CH3)2(N(CH3)2)2": {"spin": "singlet", "reacting_bonds": ["Si–N 1.73 Å, order 1.09"], "charges_e": ["Si +0.43"], "dipole_D": 0.1, "symmetry_number": 2}, "SiH(OSiH3)3": {"spin": "singlet", "reacting_bonds": ["H–Si 1.47 Å, order 0.97"], "dipole_D": 0.9, "symmetry_number": 3}, "Si(CH3)2(N(CH3)2)(Si(OSiH3)3)": {"spin": "singlet", "reacting_bonds": ["Si–Si 2.32 Å, order 0.89"], "charges_e": ["Si +0.32"], "dipole_D": 2.24, "symmetry_number": 1}, "HN(CH3)2": {"spin": "singlet", "reacting_bonds": ["H–N 1.01 Å, order 0.98"], "dipole_D": 1.07, "symmetry_number": 1}}, "reaction_enthalpy_at_298_K_kJ_mol": {"ωB97M-V": 81.3, "PW6B95-D3(BJ)": 71.0, "PBE0-D3(BJ)": 63.1, "r²SCAN-D4": 74.3, "range": "18.2 kJ/mol, 25% of their mean size", "signs": "agree"}, "of_which_zero_point_kJ_mol": 6.1, "reaction_entropy_at_298_K_J_mol_K": -2.7, "ωB97M-V_reaction_free_energy_at_1_bar_kJ_mol": {"100 °C": 82.1, "200 °C": 82.1, "300 °C": 82.1, "400 °C": 82.0}, "paths": [{"whole_spin": "singlet", "tries": 248, "path": "The lowest found. A lower one may exist.", "stages": [{"imaginary_mode_cm-1": "102i", "enthalpy_over_the_free_reactants_at_298_K_kJ_mol": {"ωB97M-V": 184.1, "PW6B95-D3(BJ)": 180.8, "PBE0-D3(BJ)": 174.6, "r²SCAN-D4": 186.0, "range": "11.4 kJ/mol, 6% of their mean size", "signs": "agree"}, "of_which_zero_point_kJ_mol": 14.6, "entropy_at_298_K_J_mol_K": -200.0, "parting": ["Si–N 1.93 Å, order 0.67", "H–Si 2.44 Å, order 0.14"], "forming": ["Si–Si 3.04 Å, order 0.36", "H–N 1.03 Å, order 0.84"], "charge_on_the_first_reactants_atoms_e": 0.4, "structure_Å": "C 0.00 0.00 0.00; H 0.47 0.60 0.79; H -0.65 0.65 -0.60; H 0.77 -0.44 -0.65; N -0.80 -1.08 0.60; C 0.01 -2.01 1.41; H 0.65 -1.44 2.11; H -0.67 -2.65 1.99; H 0.64 -2.61 0.75; Si -1.97 -2.01 -0.63; C -2.32 -3.80 -0.24; H -2.09 -4.44 -1.11; H -1.79 -4.18 0.64; H -3.39 -3.89 -0.02; C -3.35 -0.88 -1.16; H -3.45 -0.84 -2.26; H -4.29 -1.26 -0.74; H -3.22 0.15 -0.79; N -0.87 -2.08 -1.99; C 0.18 -3.07 -2.09; H 1.19 -2.63 -1.94; H 0.19 -3.55 -3.08; H 0.05 -3.86 -1.34; C -0.73 -1.05 -3.01; H 0.25 -0.55 -2.96; H -0.83 -1.49 -4.02; H -1.50 -0.28 -2.90; Si -3.59 0.78 3.33; H -3.34 1.01 4.78; H -4.58 1.78 2.85; H -2.30 1.04 2.60; O -4.10 -0.74 3.06; Si -3.52 -1.93 1.98; H -1.54 -0.72 1.23; O -4.99 -2.54 1.43; Si -6.52 -2.06 1.73; H -6.72 -0.63 1.37; H -7.43 -2.87 0.88; H -6.92 -2.24 3.15; O -3.00 -3.12 3.07; Si -3.50 -3.45 4.59; H -4.98 -3.55 4.69; H -3.02 -2.43 5.56; H -2.91 -4.76 4.99"}]}], "rates": {"°C": [100, 200, 300, 400], "log10_rate_constant_cm3_per_molecule_and_s": {"ωB97M-V": [-42.7, -37.0, -33.4, -30.7], "PW6B95-D3(BJ)": [-42.2, -36.7, -33.1, -30.5], "PBE0-D3(BJ)": [-41.3, -36.0, -32.5, -30.0], "r²SCAN-D4": [-42.9, -37.3, -33.5, -30.9], "range": [1.6, 1.3, 1.0, 0.9]}, "ωB97M-V_log10_chance_per_collision": [-33.1, -27.5, -23.8, -21.3], "ωB97M-V_limited_at_300_°C_by": "a saddle", "ωB97M-V_tunnelling_factor_at_the_highest_saddle": [1.0, 1.0, 1.0, 1.0]}, "run_times": ["search over shapes, conformers and spins, with the learned potential OrbMol-v2, 2 runs (27 to 34 atoms): 131 to 253 s each on 16 vCPUs (AMD EPYC).", "ωB97X-D3(BJ) relaxations and vibrations, and single points in four functionals, in PySCF, 2 runs (17 to 27 atoms): 1,118 to 2,065 s each on 8 vCPUs (AMD EPYC).", "search over shapes, conformers and spins, with the learned potential OrbMol-v2, 2 runs (10 to 17 atoms): 25 to 73 s each on 4 vCPUs (AMD EPYC).", "ωB97X-D3(BJ) relaxations and vibrations, and single points in four functionals, in PySCF (34 atoms): 3,080 s on 32 vCPUs (Intel Xeon).", "ωB97X-D3(BJ) relaxations and vibrations, and single points in four functionals, in PySCF (10 atoms): 95 s on 4 vCPUs (AMD EPYC).", "search for a reaction's path, with the learned potential OrbMol-v2 (44 atoms): 5,071 s on 16 vCPUs (AMD EPYC).", "ωB97X-D3(BJ) saddle search and vibrations, and single points in four functionals, in PySCF (44 atoms): 10,792 s on 32 vCPUs (AMD EPYC).", "search for a reaction's path, with the learned potential OrbMol-v2 (44 atoms): 3,248 s on 32 vCPUs (AMD EPYC)."]}